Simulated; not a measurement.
{"material": "Fddd TiGe₂(111) on P4/nmm LaCuOSe(102)", "family": "metals on semiconductors and insulators", "design": {"substrate": "LaCuOSe", "film": "TiGe2", "fit": 1}, "method": "One abrupt interface between two stoichiometric slabs in vacuum, at 0 K, with the film strained to the substrate. Indices are on the axes of each space group's standard setting. Each crystal was relaxed beforehand in r²SCAN+rVV10 in VASP. The learned potential PET-MAD ranked its faces and endings, and with D3 chose the arrangement, and but for magnetic metals and some other magnets set the film's thinning and inner displacements and each slab's far face, which DFT holds as they are. r²SCAN+rVV10 in our DFT code (PAW, 480 eV, dipole correction) relaxed up to 6 Å on each side of the interface, and the same atoms of each slab alone, for up to three pairs of endings. The values are those of the pair with the highest work of separation less the cost of its two cuts, which is the potential's less what the bare slabs gain in DFT. Band edges are those of the unstrained bulk crystals in HSE06, plus any spin–orbit shift from r²SCAN in VASP, lined up by the atoms' potentials in each slab's middle, and followed to the interface along any field there.", "check_against_measurements": {"summary": "The barriers were compared with published measurements on 249 pairs, whatever face was measured and with a pair's two barriers related by its measured gap, and were 0.45 eV off for electrons and 0.53 for holes (root mean square), with the largest misses on wide gaps. Their differences between two substrates under one metal beat predicting none, though for electrons only narrowly without the gaps of over 5 eV, but those between two metals on one substrate didn't: they were 0.44 eV off against 0.38, though 70% of those measured at 0.2 eV or more had the right sign. The works were compared with those of 62 pairs, mostly from liquid drops on ceramics or glass and then raised by 28% (the median by which the solid metals' calculated surface energies exceed their liquids' measured surface tensions), and were 0.76 J/m² too high on average, most of all on nitrides, SiC and diamond, and their differences were worse than predicting none (1.04 against 0.54 J/m²). The dipole is unchecked. Where two metals' barriers were calculated to differ by 0.65 eV or more, the measured difference was typically a third of that, so a ranking of metals is the calculation's, and may not hold in real contacts. The 25 electron barriers that were calculated at 0.6 eV or less, with 1.5 eV or more for holes, were 0.5 eV too low on average. About a fifth of the library was added after this comparison: most of its magnets, ordered alloys and semimetals, every crystal of over 24 atoms, and those with Pr, Nd or a noble gas. Eleven electron barriers with those metals, seven of them Cr's, were then 0.77 eV off, or 0.43 without Cr on BN, which was 2.2 eV too low. Three more were stopped unfinished.", "properties": {"electron barrier": {"bar": "missed, with an error in a change of substrate of 0.63 eV, against a bar of 0.40 and 1.31 for predicting no change", "least_change_taken_as_resolved": "0.65 eV"}, "hole barrier": {"bar": "missed, with an error in a change of substrate of 0.80 eV, against a bar of 0.40 and 1.71 for predicting no change", "least_change_taken_as_resolved": "0.8 eV"}}, "failed": {"a barrier's change between two metals on one substrate": "an error of 0.44 eV, against a bar of 0.40 and 0.38 for predicting no change", "work of separation": "an error in a change of 1.04 J/m², against a bar of 0.45 and 0.54 for predicting no change"}}, "known_limit": "Against measurements of liquid metals on crystals with a gap, this method's works of separation did worse than predicting no change. They are those of ideal, clean faces, and can be many times the measured ones, above all on diamond, SiC and nitrides.", "warnings": ["Nothing tests how far the two crystals would react in time, or whether this interface could be grown. Other faces, endings or oxygen contents can give very different values."], "caution": "Some of these results are doubtful; see the notes after them.", "substrate": {"formula": "LaCuOSe", "space_group": "P4/nmm", "lattice_lengths_A": [4.043, 4.043, 8.748], "face": "(102)", "cells_in_the_ending": 1, "outer_planes_before_relaxing": "CuO, LaSe at 0.6 Å, LaSe at 0.9 Å, CuO at 1.5 Å", "on_the_relaxed_bare_face": "each element's outermost atom lies at a depth of 0.0 Å for O, 0.4 Å for Se, 0.6 Å for Cu and 0.7 Å for La", "hse06_gap_eV": 2.62, "r2scan_rvv10_gap_without_spin_orbit_coupling_eV": 1.82, "spin_orbit_coupling_included": true, "bare_ionisation_energy_eV": 4.48, "bare_electron_affinity_eV": 1.86}, "film": {"formula": "TiGe2", "space_group": "Fddd", "lattice_lengths_A": [5.016, 8.589, 8.74], "face": "(111)", "cells_in_the_ending": 1, "outer_planes_before_relaxing": "Ge, Ge at 1.0 Å, Ti at 1.3 Å, Ti at 2.3 Å", "on_the_relaxed_bare_face": "each element's outermost atom lies at a depth of 0.0 Å for Ge and 1.1 Å for Ti", "note": "The lattice lengths are the unstrained crystal's, and the bare levels the strained film's.", "bare_work_function_eV": 4.46}, "fit": "4 cells of TiGe₂(111) on 2 of LaCuOSe(102), with [2-1-1] along [010], in 96.3 Å² and 184 atoms; the film is strained by +2.2% and −2.9% in the plane and +0.9% along its normal", "values": {"electron_barrier_eV": 1.87, "hole_barrier_eV": 0.75, "work_of_separation_J_per_m2": 0.88, "shortest_distance_across_A": 1.85, "interface_dipole_eV": 0.73}, "standard_errors": {}, "definitions": {"electron_barrier_eV": "The substrate's conduction edge less the Fermi level.", "hole_barrier_eV": "The Fermi level less the substrate's valence edge.", "work_of_separation_J_per_m2": "The energy to part the interface into two relaxed slabs, with the film still strained.", "shortest_distance_across_A": "The shortest distance between an atom of the substrate and one of the film.", "interface_dipole_eV": "How far joining raises the film's levels against the substrate's, from where a common vacuum level puts them."}, "search": ["the learned potential PET-MAD, with D3's dispersion, relaxed 32 placings, and has a work of separation of 0.91 J/m² for this one", "LaCuOSe ends, before relaxing and in one cell of its face, in CuO, LaSe at 0.6 Å, LaSe at 0.9 Å, CuO at 1.5 Å", "TiGe₂ ends, before relaxing and in one cell of its face, in Ge, Ge at 1.0 Å, Ti at 1.3 Å, Ti at 2.3 Å"], "other_endings": [], "bonding": "shortest distance across 1.85 Å (Ti–O, the film's atom first); contacts within 1.17 times their covalent radii and 0.7 Å of both atoms' shortest: Ti–O 1.0 per nm² at 1.85 Å, Ge–Cu 4.2 per nm² at 2.51–2.57 Å, Ti–Cu 3.1 per nm² at 2.74–3.09 Å, Ti–Se 1.0 per nm² at 3.15 Å, Ge–La 7.3 per nm² at 3.19–3.67 Å, Ti–La 1.0 per nm² at 3.69 Å", "structure": {"cell_A": [[8.085, 0.0, 0.0], [0.0, 11.912, 0.0], [0.0, 0.0, 44.8]], "symbols": "Cu O Se La La Se Cu O Cu O Se La La Se Cu O Cu O Se La La Se Cu O Cu O Se La La Se Cu O Cu O Se La La Se Cu O Cu O Se La La Se Cu O Cu O Se La La Se Cu O Cu O Se La La Se Cu O Cu O Se La La Se Cu O Cu O Se La La Se Cu O Cu O Se La La Se Cu O Cu O Se La La Se Cu O Cu O Se La La Se Cu O Cu O Se La La Se Cu O Ge Ge Ti Ti Ge Ge Ge Ge Ti Ti Ge Ge Ge Ge Ti Ti Ge Ge Ge Ge Ti Ti Ge Ge Ge Ge Ti Ti Ge Ge Ge Ge Ti Ti Ge Ge Ge Ge Ti Ti Ge Ge Ge Ge Ti Ti Ge Ge Ge Ge Ti Ti Ge Ge Ge Ge Ti Ti Ge Ge Ge Ge Ti Ti Ge Ge Ge Ge Ti Ti Ge Ge", "substrate_atoms": 112, "positions_from_the_learned_potential_A": [[0.0, 7.51, 7.02], [0.0, 1.4, 6.5], [8.08, 9.9, 6.86], [8.08, 3.62, 7.18], [2.02, 0.49, 7.25], [2.02, 6.24, 7.26], [2.02, 8.87, 7.95], [2.02, 2.75, 7.95], [0.01, 10.06, 9.32], [8.08, 4.1, 9.43], [0.0, 0.61, 9.88], [8.08, 6.41, 10.05], [2.02, 3.21, 10.3], [2.02, 9.0, 10.41], [2.02, 11.44, 10.86], [2.02, 5.49, 10.88], [0.0, 0.94, 12.36], [0.0, 6.89, 12.36], [0.0, 3.39, 12.85], [0.0, 9.17, 13.01], [2.02, 5.99, 13.2], [2.02, 11.77, 13.36], [2.02, 2.31, 13.84], [2.02, 8.26, 13.84], [0.0, 3.68, 15.33], [0.0, 9.64, 15.33], [0.0, 6.13, 15.81], [0.0, 0.0, 15.97], [2.02, 8.73, 16.17], [2.02, 2.6, 16.33], [2.02, 5.05, 16.81], [2.02, 11.01, 16.81], [0.0, 6.42, 18.3], [0.0, 0.47, 18.3], [0.0, 8.88, 18.78], [0.0, 2.75, 18.94], [2.02, 11.47, 19.14], [2.02, 5.34, 19.29], [2.02, 7.8, 19.78], [2.02, 1.84, 19.78], [8.08, 9.17, 21.25], [8.08, 3.23, 21.26], [0.03, 11.62, 21.67], [8.07, 5.48, 21.93], [2.0, 2.32, 22.12], [2.05, 8.09, 22.21], [2.04, 10.53, 22.66], [2.03, 4.63, 22.75], [0.06, 0.01, 24.17], [8.05, 6.0, 24.27], [7.91, 2.4, 24.68], [0.12, 8.31, 24.82], [2.09, 5.14, 25.05], [2.02, 10.8, 25.15], [2.45, 1.03, 26.4], [2.11, 7.46, 25.4], [4.04, 7.51, 7.02], [4.04, 1.4, 6.5], [4.04, 9.9, 6.86], [4.04, 3.62, 7.18], [6.06, 0.49, 7.25], [6.06, 6.24, 7.26], [6.07, 8.87, 7.95], [6.06, 2.75, 7.95], [4.05, 10.06, 9.32], [4.04, 4.1, 9.43], [4.04, 0.61, 9.88], [4.04, 6.41, 10.05], [6.06, 3.21, 10.3], [6.07, 9.0, 10.41], [6.07, 11.44, 10.86], [6.06, 5.49, 10.88], [4.04, 0.94, 12.36], [4.04, 6.89, 12.36], [4.04, 3.39, 12.85], [4.04, 9.17, 13.01], [6.06, 5.99, 13.2], [6.06, 11.77, 13.36], [6.06, 2.31, 13.84], [6.06, 8.26, 13.84], [4.04, 3.68, 15.33], [4.04, 9.64, 15.33], [4.04, 6.13, 15.81], [4.04, 0.0, 15.97], [6.06, 8.73, 16.17], [6.06, 2.6, 16.33], [6.06, 5.05, 16.81], [6.06, 11.01, 16.81], [4.04, 6.42, 18.3], [4.04, 0.47, 18.3], [4.04, 8.88, 18.78], [4.04, 2.75, 18.94], [6.06, 11.47, 19.14], [6.06, 5.34, 19.29], [6.06, 7.8, 19.78], [6.06, 1.84, 19.78], [4.1, 9.18, 21.25], [4.04, 3.22, 21.28], [4.04, 11.63, 21.68], [4.08, 5.48, 21.91], [6.06, 2.28, 22.13], [6.08, 8.06, 22.27], [6.1, 10.54, 22.58], [6.06, 4.57, 22.79], [4.04, 11.84, 24.17], [4.17, 5.98, 24.29], [3.83, 2.33, 24.77], [4.05, 8.33, 24.81], [6.1, 5.01, 25.12], [6.09, 10.76, 25.0], [6.13, 1.07, 26.02], [6.1, 7.54, 25.94], [3.05, 0.36, 38.3], [2.92, 9.72, 37.7], [5.24, 10.88, 37.22], [4.54, 1.98, 36.37], [2.9, 11.89, 35.85], [6.13, 0.05, 35.07], [4.55, 9.91, 34.69], [3.72, 1.02, 33.67], [2.07, 10.94, 33.38], [5.26, 11.0, 32.42], [3.6, 9.0, 32.15], [2.8, 0.09, 31.04], [5.25, 1.01, 30.68], [4.37, 10.11, 30.08], [6.83, 10.97, 29.39], [2.07, 11.05, 28.44], [4.43, 0.44, 27.82], [4.51, 9.8, 27.72], [3.05, 6.32, 38.3], [2.92, 3.77, 37.7], [5.24, 4.92, 37.22], [4.54, 7.94, 36.37], [2.9, 5.93, 35.85], [6.13, 6.01, 35.07], [4.55, 3.95, 34.69], [3.72, 6.97, 33.67], [2.07, 4.99, 33.38], [5.3, 5.03, 32.4], [3.62, 3.07, 32.12], [2.8, 6.05, 31.13], [5.25, 7.03, 30.61], [4.47, 4.07, 29.89], [6.85, 5.06, 29.51], [2.17, 4.95, 28.69], [4.38, 6.09, 28.13], [4.18, 3.46, 27.35], [7.09, 9.3, 38.3], [6.96, 6.75, 37.7], [1.2, 7.9, 37.22], [0.5, 10.92, 36.37], [6.94, 8.91, 35.85], [2.09, 8.99, 35.07], [0.5, 6.93, 34.69], [7.77, 9.95, 33.67], [6.11, 7.97, 33.38], [1.24, 8.0, 32.41], [7.66, 6.05, 32.06], [6.8, 9.07, 31.13], [1.18, 9.94, 30.64], [0.46, 7.07, 29.83], [2.85, 8.03, 29.43], [6.26, 7.75, 27.75], [0.4, 9.12, 28.06], [0.32, 6.19, 27.51], [7.09, 3.34, 38.3], [6.96, 0.79, 37.7], [1.2, 1.95, 37.22], [0.5, 4.96, 36.37], [6.94, 2.95, 35.85], [2.09, 3.03, 35.07], [0.5, 0.98, 34.69], [7.77, 4.0, 33.67], [6.11, 2.01, 33.38], [1.27, 2.0, 32.41], [7.64, 0.07, 32.11], [6.84, 3.04, 31.12], [1.18, 3.96, 30.77], [0.41, 1.07, 29.94], [2.79, 2.1, 29.34], [6.13, 2.16, 28.6], [0.3, 3.37, 28.05], [0.14, 0.81, 27.46]], "relaxed_positions_A": [[0.0, 7.51, 7.02], [0.0, 1.4, 6.5], [8.08, 9.9, 6.86], [8.08, 3.62, 7.18], [2.02, 0.49, 7.25], [2.02, 6.24, 7.26], [2.02, 8.87, 7.95], [2.02, 2.75, 7.95], [0.01, 10.06, 9.32], [8.08, 4.1, 9.43], [0.0, 0.61, 9.88], [8.08, 6.41, 10.05], [2.02, 3.21, 10.3], [2.02, 9.0, 10.41], [2.02, 11.44, 10.86], [2.02, 5.49, 10.88], [0.0, 0.94, 12.36], [0.0, 6.89, 12.36], [0.0, 3.39, 12.85], [0.0, 9.17, 13.01], [2.02, 5.99, 13.2], [2.02, 11.77, 13.36], [2.02, 2.31, 13.84], [2.02, 8.26, 13.84], [0.0, 3.68, 15.33], [0.0, 9.64, 15.33], [0.0, 6.13, 15.81], [0.0, 0.0, 15.97], [2.02, 8.73, 16.17], [2.02, 2.6, 16.33], [2.02, 5.05, 16.81], [2.02, 11.01, 16.81], [0.0, 6.42, 18.3], [0.0, 0.47, 18.3], [0.0, 8.88, 18.78], [0.0, 2.75, 18.94], [2.02, 11.47, 19.14], [2.02, 5.34, 19.29], [2.02, 7.8, 19.78], [2.02, 1.84, 19.78], [8.07, 9.18, 21.25], [8.07, 3.23, 21.26], [0.03, 11.62, 21.71], [8.07, 5.5, 21.91], [2.0, 2.32, 22.12], [2.05, 8.12, 22.23], [2.04, 10.56, 22.72], [2.03, 4.64, 22.74], [0.08, 0.01, 24.23], [8.04, 6.03, 24.24], [7.97, 2.43, 24.68], [0.11, 8.32, 24.85], [2.06, 5.15, 25.03], [2.05, 10.83, 25.23], [2.41, 1.1, 26.49], [2.09, 7.45, 25.46], [4.04, 7.51, 7.02], [4.04, 1.4, 6.5], [4.04, 9.9, 6.86], [4.04, 3.62, 7.18], [6.06, 0.49, 7.25], [6.06, 6.24, 7.26], [6.07, 8.87, 7.95], [6.06, 2.75, 7.95], [4.05, 10.06, 9.32], [4.04, 4.1, 9.43], [4.04, 0.61, 9.88], [4.04, 6.41, 10.05], [6.06, 3.21, 10.3], [6.07, 9.0, 10.41], [6.07, 11.44, 10.86], [6.06, 5.49, 10.88], [4.04, 0.94, 12.36], [4.04, 6.89, 12.36], [4.04, 3.39, 12.85], [4.04, 9.17, 13.01], [6.06, 5.99, 13.2], [6.06, 11.77, 13.36], [6.06, 2.31, 13.84], [6.06, 8.26, 13.84], [4.04, 3.68, 15.33], [4.04, 9.64, 15.33], [4.04, 6.13, 15.81], [4.04, 0.0, 15.97], [6.06, 8.73, 16.17], [6.06, 2.6, 16.33], [6.06, 5.05, 16.81], [6.06, 11.01, 16.81], [4.04, 6.42, 18.3], [4.04, 0.47, 18.3], [4.04, 8.88, 18.78], [4.04, 2.75, 18.94], [6.06, 11.47, 19.14], [6.06, 5.34, 19.29], [6.06, 7.8, 19.78], [6.06, 1.84, 19.78], [4.1, 9.19, 21.25], [4.04, 3.22, 21.28], [4.03, 11.64, 21.71], [4.07, 5.49, 21.91], [6.06, 2.29, 22.13], [6.08, 8.06, 22.27], [6.07, 10.52, 22.6], [6.06, 4.59, 22.78], [4.05, 11.88, 24.22], [4.15, 6.0, 24.3], [3.86, 2.38, 24.77], [4.03, 8.32, 24.85], [6.1, 5.03, 25.1], [6.1, 10.79, 25.02], [6.08, 1.15, 25.96], [6.1, 7.57, 25.94], [3.03, 0.35, 38.34], [2.89, 9.71, 37.75], [5.21, 10.87, 37.27], [4.52, 1.97, 36.42], [2.87, 11.87, 35.89], [6.11, 0.04, 35.11], [4.52, 9.9, 34.73], [3.7, 1.01, 33.72], [2.04, 10.93, 33.42], [5.27, 10.96, 32.45], [3.6, 8.98, 32.19], [2.83, 0.08, 31.1], [5.26, 0.99, 30.7], [4.4, 10.08, 30.12], [6.86, 10.92, 29.42], [2.05, 11.04, 28.37], [4.44, 0.46, 27.82], [4.63, 9.84, 27.77], [3.03, 6.31, 38.34], [2.89, 3.76, 37.75], [5.21, 4.91, 37.27], [4.52, 7.93, 36.42], [2.87, 5.92, 35.89], [6.11, 6.0, 35.11], [4.52, 3.94, 34.73], [3.7, 6.96, 33.72], [2.04, 4.98, 33.42], [5.31, 5.0, 32.41], [3.62, 3.06, 32.14], [2.83, 6.04, 31.15], [5.26, 7.02, 30.62], [4.49, 4.02, 29.91], [6.84, 5.04, 29.57], [2.18, 4.93, 28.71], [4.4, 6.08, 28.18], [4.17, 3.44, 27.39], [7.07, 9.29, 38.34], [6.94, 6.73, 37.75], [1.17, 7.89, 37.27], [0.47, 10.9, 36.42], [6.91, 8.9, 35.89], [2.06, 8.97, 35.11], [0.48, 6.92, 34.73], [7.74, 9.94, 33.72], [6.08, 7.95, 33.42], [1.24, 7.99, 32.43], [7.67, 6.04, 32.08], [6.85, 9.03, 31.18], [1.21, 9.95, 30.67], [0.5, 7.04, 29.75], [2.86, 8.06, 29.46], [6.27, 7.71, 27.78], [0.44, 9.04, 28.1], [0.2, 5.94, 27.5], [7.07, 3.33, 38.34], [6.94, 0.78, 37.75], [1.17, 1.94, 37.27], [0.47, 4.95, 36.42], [6.91, 2.94, 35.89], [2.06, 3.02, 35.11], [0.48, 0.97, 34.73], [7.74, 3.98, 33.72], [6.08, 2.0, 33.42], [1.26, 1.99, 32.46], [7.64, 0.06, 32.11], [6.89, 3.01, 31.17], [1.18, 3.97, 30.82], [0.45, 1.03, 29.92], [2.78, 2.07, 29.4], [6.14, 2.14, 28.61], [0.33, 3.29, 28.14], [0.04, 0.76, 27.4]], "largest_force_eV_per_A": 0.056}, "notes_on_the_results": {"warnings": ["The joined cell has rearranged, moving an atom of Ge in TiGe₂ by 1.4 Å, and another search could end elsewhere."]}, "run_times": ["structure search with the learned potential PET-MAD and D3 (184 atoms): 252 s on 16 vCPUs (Intel Xeon).", "r²SCAN+rVV10 potentials and edges of a bulk crystal in our DFT code (8 atoms): 5 s on 16 vCPUs (AMD EPYC).", "HSE06 band edges of a bulk crystal in our DFT code (8 atoms): 14 s on 16 vCPUs (Intel Xeon).", "r²SCAN+rVV10 relaxation of a slab in our DFT code, 3 runs (72 to 184 atoms): 63 to 648 s each on 16 vCPUs (AMD EPYC).", "r²SCAN+rVV10 single point of a slab in our DFT code (184 atoms): 441 s on 60 vCPUs (AMD EPYC).", "r²SCAN+rVV10 single point of a slab in our DFT code, 2 runs (72 to 112 atoms): 82 to 266 s each on 16 vCPUs (AMD EPYC)."]}